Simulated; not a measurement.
{"formula": "RaSeF", "space_group": "C2/m", "property": "Bader charges", "method": {"name": "r²SCAN+rVV10, with Bader's analysis of the density", "program": "our DFT code", "known_error": "In our tests on over 100 crystals, our DFT code's and VASP's mean charges of an element differed by 0.01 e in the median, and by about 0.3 e at most, in perchlorates, where our DFT code's match a calculation with all the electrons."}, "notes": ["A Bader charge is not an oxidation state: in a salt it's usually smaller, and in an alloy it also counts how the atoms share the space.", "Our own script averages the atoms' charges, and gives any maximum of the density on a bond between two like atoms of a non-metal or metalloid to those atoms.", "The values leave out spin–orbit coupling.", "The remaining notes are on the crystal's structure and ground state.", "Nearly all the compounds of Ra from which the hull is built are copies of like elements' compounds, so a missing competing phase is likelier than usual.", "The gap in r²SCAN+rVV10 is typically 20 to 30% too narrow, by our tests."], "values": {"mean_charges_e": {"Ra": 1.62, "Se": -0.75, "F": -0.88}, "mean_basin_volumes_Å3": {"Ra": 28.7, "Se": 34.2, "F": 15.0}}, "structure": {"cell": {"a": 6.465, "b": 6.562, "c": 7.582, "beta": 104.31}, "sites": [["Ra", "4i", 0.2047, 0, 0.7986], ["Se", "4i", 0.3501, 0, 0.3721], ["F", "4g", 0, 0.2385, 0]], "relaxed_in": "r²SCAN+rVV10", "starting_structure": "a guess, made by putting other elements into another crystal's structure, with its cell estimated from like compounds, by learned potentials and a fit to DFT's volumes"}, "ground_state": {"method": "r²SCAN+rVV10", "program": "our DFT code", "energy_above_hull_meV_per_atom": 0, "magnetic_order": "none"}, "run_times": {"this_property": ["Our DFT code, r²SCAN+rVV10 single point with Bader charges (6 atoms, 240 k-points): 24 s on 4 vCPUs (AMD EPYC)."]}}